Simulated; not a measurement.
{"title": "Br dissolved in Ta₂N, between its sites and at its vacancies", "series": ["Br in conducting nitrides, at vacancies", "Br in conducting nitrides, between the sites", "Light impurities in Ta₂N, at N vacancies", "Light impurities in Ta₂N, at Ta vacancies", "Light impurities in Ta₂N, between the sites"], "method": "Plane-wave PAW DFT in VASP 6.6.1, in a neutral periodic cell of the ideal crystal, of fixed size, with no spin–orbit coupling. The supercells have no spin, though PBEsol tested the guest's main structures for a moment. The learned potentials PET-OMat-S 1.0 and PET-MAD-S 1.6 proposed structures and shaped the optimiser's steps, and give none of the values. r²SCAN relaxed them with quicker settings: a coarse 2×2×2 k-mesh, a smearing of 0.2 eV, a cutoff of 400 eV, and softer PAW datasets, some with fewer semicore shells. Those also gave the guest's force constants, by central differences with the host held still. Its final energies are single points at 500 eV, with the recommended or harder datasets, on a 5×5×5 mesh in the coarse mesh's density (Harris's energy), extrapolated from a smearing of 0.1 eV to none. For those each structure was given any symmetry that it had within 0.1 Å, and stretched to those datasets' lattice, which was relaxed at 800 eV. r²SCAN+rVV10, PBEsol and RPBE gave single points at those structures on the coarse mesh, stretched to each one's own lattice (for r²SCAN+rVV10 only to first order, by the pressure), and take r²SCAN's correction for the mesh and its force constants. Each relaxed its own gases and elements.", "search": "Each potential relaxed the guest from starts all over the crystal and within 2.8 Å of each vacancy, and shook the lowest forms. Forms with a neighbour of another element in the vacancy, and the guest at that neighbour's site, were also sought. r²SCAN screened the unlike low ones by single points, and relaxed the likeliest. A lower form can be missed, and the guest meets no other defect or guest. Twenty random cases were searched again, harder and from another seed but with the same potentials. They gave no lower interstitial, and one trap that was 0.04 eV lower. ", "definitions": "A solution energy is that of putting one guest atom in the crystal, in the lowest form found, and is positive where that costs energy. It's static unless it has the zero-point energies, of the guest and the gas alone. At a vacancy the guest may take the empty site or lie beside it, and the removed atom joins its own pure element (N₂ gas; body-centred cubic Ta), so those energies are lower in a crystal that is poor in that element, and the sites are not for one equilibrium. A binding energy is that gained when an interstitial guest meets a vacancy that is already there. A solubility is the guests per host atom in equilibrium with 1 bar of each named gas, for an ideal gas and guests that don't meet. Above about −2 it only says how far the guest's activity must fall for the solution to be dilute, and any compound that the guest forms with the host would cap it. Values at a temperature count the guest's own harmonic vibrations and its equivalent places, but not the host's vibrations, expansion, melting or changes of phase, which can be worth a decade or two. A relaxation volume is the defect's swelling of the crystal at a fixed shape: the rise in the cell's pressure times its volume, over the bulk modulus for an even scaling of the perfect crystal. A free crystal's can differ much where the crystal is anisotropic or its atoms shift under pressure, and a small one even in sign. The strain energy is roughly what the even swelling would release, and hasn't been taken off.", "known_errors": "We found no sound measurement for this sort of guest and host, so these values are unchecked. In tests, a still finer mesh moved solution and binding energies by up to 0.07 eV (6%) in eight cases, harder datasets at 600 eV by up to 0.04 eV (1%) in six, and a self-consistent density moved five solution energies by up to 0.03 eV (1%). Seventeen metals' vacancies were within 3% of a second program's. The fine mesh's own correction can be 0.6 eV (20 to 60%), so the other methods, which borrow it, aren't wholly independent. The cell's size wasn't tested. Relaxation volumes come from the coarse mesh, and were up to 12% off for five interstitials, and probably about 20% for copper's vacancy, though one doubtful test gave 50%.", "doubts": ["Some of these results are doubtful; see the notes after them."], "host": {"name": "Ta₂N", "structure": "ε-Fe₂N type, a hexagonal metal with half its octahedral holes filled", "space_group": "P-31m (162)", "r²SCAN lattice constants, Å": [5.297, 5.297, 4.936], "r²SCAN bulk modulus, under a uniform stretch with no relaxation, GPa": 302, "supercell": "108 sites, about 12 Å or more from their images", "formation energy, eV per atom": {"r²SCAN": -1.01, "r²SCAN+rVV10": -1.06, "PBEsol": -1.05, "RPBE": -0.78}, "r²SCAN mean Bader charges, e": {"Ta": 0.9, "N": -1.81}}, "forms": {"as an interstitial": {"solution energy, eV": {"from Br₂ gas": {"static": {"r²SCAN": 7.61, "r²SCAN+rVV10": 7.44, "PBEsol": 7.3, "RPBE": 7.86}, "with zero-point energies": {"r²SCAN": 7.64, "r²SCAN+rVV10": 7.48, "PBEsol": 7.34, "RPBE": 7.89}}, "from HBr, leaving H₂": {"static": {"r²SCAN": 8.15, "r²SCAN+rVV10": 7.97, "PBEsol": 7.83, "RPBE": 8.33}, "with zero-point energies": {"r²SCAN": 8.16, "r²SCAN+rVV10": 7.99, "PBEsol": 7.85, "RPBE": 8.35}}}, "agreement": "r²SCAN, r²SCAN+rVV10, PBEsol and RPBE put the static solution energy from Br₂ gas from 7.30 to 7.86 eV, a spread of 7% of r²SCAN's value.", "log₁₀ of the solubility in this form": {"under Br₂": {"100 °C": {"r²SCAN": -108.1, "r²SCAN+rVV10": -105.9, "PBEsol": -104.0, "RPBE": -111.6}, "400 °C": {"r²SCAN": -62.1, "r²SCAN+rVV10": -60.9, "PBEsol": -59.9, "RPBE": -64.0}, "800 °C": {"r²SCAN": -40.8, "r²SCAN+rVV10": -40.0, "PBEsol": -39.3, "RPBE": -42.0}}, "under HBr and H₂": {"100 °C": {"r²SCAN": -115.8, "r²SCAN+rVV10": -113.5, "PBEsol": -111.6, "RPBE": -118.4}, "400 °C": {"r²SCAN": -66.6, "r²SCAN+rVV10": -65.3, "PBEsol": -64.2, "RPBE": -68.0}, "800 °C": {"r²SCAN": -43.7, "r²SCAN+rVV10": -42.9, "PBEsol": -42.2, "RPBE": -44.6}}}, "r²SCAN's lowest form": {"form": "The guest lies 0.83 Å from the nearest site, which is one of N. Sites with no atom of their own within 0.7 Å: N (0.8 Å from the guest), Ta (1.5 Å from the guest). An atom of Ta (2.3 Å from the guest) lies off the sites, or shares one. An atom of N (2.8 Å from the guest) lies off the sites, or shares one.", "guest's nearest atoms' distances, Å": {"Ta": [2.34, 2.42, 2.45, 2.56, 2.67, 2.99], "N": [2.81, 2.88, 2.91]}, "guest's Bader charge, e": -0.93, "guest's Bader volume, Å³": 17.1, "quanta of the guest's vibrations, meV": [20, 30, 43], "relaxation volume, Å³": 20.9, "strain energy of the fixed cell, eV": 0.29, "atoms around the guest (x y z from it, Å)": "Ta -1.58 -1.01 -1.40; Ta 2.07 0.83 -0.95; Ta 1.38 -0.79 1.86; Ta -1.86 0.76 1.58; Ta -0.87 2.34 -0.95; N 0.05 0.78 2.70; N -2.75 -0.77 0.39; N 2.79 -0.79 0.27; Ta 0.90 2.37 1.57; Ta 1.79 -2.29 -0.96; N 0.00 -2.27 -2.17; Ta -1.78 -2.29 1.61"}}, "at the N vacancy": {"site": "N has 2 kinds of site, and its lowest vacancy found is on the Wyckoff site 2d with or without the guest.", "lone vacancy's formation energy, eV": {"r²SCAN": 3.34, "r²SCAN+rVV10": 3.51, "PBEsol": 3.45, "RPBE": 2.59}, "solution energy, with the making of the vacancy, eV": {"from Br₂ gas": {"static": {"r²SCAN": 8.64, "r²SCAN+rVV10": 8.64, "PBEsol": 8.37, "RPBE": 8.24}, "with zero-point energies": {"r²SCAN": 8.68, "r²SCAN+rVV10": 8.67, "PBEsol": 8.41, "RPBE": 8.28}}, "from HBr, leaving H₂": {"static": {"r²SCAN": 9.18, "r²SCAN+rVV10": 9.17, "PBEsol": 8.9, "RPBE": 8.72}, "with zero-point energies": {"r²SCAN": 9.2, "r²SCAN+rVV10": 9.19, "PBEsol": 8.92, "RPBE": 8.75}}}, "binding energy, eV": {"static": {"r²SCAN": 2.31, "r²SCAN+rVV10": 2.32, "PBEsol": 2.39, "RPBE": 2.2}, "with zero-point energies": {"r²SCAN": 2.3, "r²SCAN+rVV10": 2.32, "PBEsol": 2.38, "RPBE": 2.19}}, "agreement": "r²SCAN, r²SCAN+rVV10, PBEsol and RPBE put the static binding energy from 2.20 to 2.39 eV, a spread of 8% of r²SCAN's value.", "log₁₀ of the vacancies per host atom that would trap half of the guests": {"100 °C": {"r²SCAN": -30.9, "r²SCAN+rVV10": -31.0, "PBEsol": -31.9, "RPBE": -29.4}, "400 °C": {"r²SCAN": -17.0, "r²SCAN+rVV10": -17.1, "PBEsol": -17.6, "RPBE": -16.2}, "800 °C": {"r²SCAN": -10.5, "r²SCAN+rVV10": -10.6, "PBEsol": -10.9, "RPBE": -10.0}}, "in r²SCAN": {"form": "The guest is on a site of N, 0.0 Å from its centre.", "guest's nearest atoms' distances, Å": {"Ta": [2.43, 2.43, 2.43, 2.43, 2.43, 2.43], "N": [3.11, 3.11, 3.11]}, "guest's Bader charge, e": -1.13, "guest's Bader volume, Å³": 16.9, "quanta of the guest's vibrations, meV": [33, 33, 33], "relaxation volume, Å³": 17.6, "strain energy of the fixed cell, eV": 0.2, "atoms around the guest (x y z from it, Å)": "Ta -1.99 -0.10 1.39; Ta -1.08 -1.67 -1.39; Ta -0.91 1.78 -1.39; Ta 0.91 1.78 1.39; Ta 1.08 -1.67 1.39; Ta 1.99 -0.10 -1.39; N 0.00 3.11 0.00; N -2.69 -1.55 0.00; N 2.69 -1.55 0.00"}}, "at the Ta vacancy": {"lone vacancy's formation energy, eV": {"r²SCAN": 2.47, "r²SCAN+rVV10": 2.65, "PBEsol": 2.73, "RPBE": 2.2}, "solution energy, with the making of the vacancy, eV": {"from Br₂ gas": {"static": {"r²SCAN": 4.25, "r²SCAN+rVV10": 4.13, "PBEsol": 4.11, "RPBE": 4.46}, "with zero-point energies": {"r²SCAN": 4.28, "r²SCAN+rVV10": 4.16, "PBEsol": 4.14, "RPBE": 4.48}}, "from HBr, leaving H₂": {"static": {"r²SCAN": 4.79, "r²SCAN+rVV10": 4.66, "PBEsol": 4.64, "RPBE": 4.93}, "with zero-point energies": {"r²SCAN": 4.8, "r²SCAN+rVV10": 4.67, "PBEsol": 4.65, "RPBE": 4.94}}}, "binding energy, eV": {"static": {"r²SCAN": 5.82, "r²SCAN+rVV10": 5.96, "PBEsol": 5.92, "RPBE": 5.6}, "with zero-point energies": {"r²SCAN": 5.83, "r²SCAN+rVV10": 5.97, "PBEsol": 5.93, "RPBE": 5.61}}, "agreement": "r²SCAN, r²SCAN+rVV10, PBEsol and RPBE put the static binding energy from 5.60 to 5.96 eV, a spread of 6% of r²SCAN's value.", "log₁₀ of the vacancies per host atom that would trap half of the guests": {"100 °C": {"r²SCAN": -78.7, "r²SCAN+rVV10": -80.7, "PBEsol": -80.2, "RPBE": -75.9}, "400 °C": {"r²SCAN": -43.7, "r²SCAN+rVV10": -44.8, "PBEsol": -44.5, "RPBE": -42.1}, "800 °C": {"r²SCAN": -27.5, "r²SCAN+rVV10": -28.2, "PBEsol": -28.0, "RPBE": -26.5}}, "in r²SCAN": {"form": "The guest lies 0.89 Å from the nearest site, which is one of Ta. Site with no atom of its own within 0.7 Å: Ta (0.9 Å from the guest).", "guest's nearest atoms' distances, Å": {"Ta": [2.52, 2.7, 2.7, 2.74, 2.74, 3.22, 3.22], "N": [2.52, 2.67, 2.67, 3.06]}, "guest's Bader charge, e": -0.67, "guest's Bader volume, Å³": 18.2, "quanta of the guest's vibrations, meV": [17, 27, 28], "relaxation volume, Å³": 6.4, "strain energy of the fixed cell, eV": 0.03, "atoms around the guest (x y z from it, Å)": "Ta 0.79 -1.37 1.96; N -1.23 2.13 0.58; N 1.61 0.46 -2.07; N -1.21 -1.17 -2.07; Ta 0.59 2.02 1.69; Ta -2.04 0.49 1.69; Ta -0.29 -2.62 -0.77; Ta 2.41 -1.06 -0.77; N 1.51 -2.62 0.43; Ta -2.91 -1.13 -0.77; Ta 2.43 1.96 -0.77; N 1.51 0.44 2.94; N -1.14 -1.08 2.94; Ta 0.62 -1.08 -3.18"}}}, "notes_on_the_results": {"doubts": ["This crystal has empty places, and in the lowest interstitial at least one of its atoms has left its own site, which may take a high barrier. By the quicker settings, the guest in the undisturbed crystal lies about 0.2 eV higher, and would have a higher solution energy, a stronger binding to vacancies and perhaps a lower barrier, by up to that much.", "The fixed cell holds 0.29 eV of strain with the lowest interstitial, and in a larger one its energy would probably be lower by half of that or more."]}, "run_times": ["a perfect crystal, relaxed in r²SCAN in VASP, 3 runs (1 to 9 atoms): 60 to 1,404 s each on 32 vCPUs (AMD EPYC, Intel Xeon).", "a perfect crystal, relaxed in PBEsol in VASP, 2 runs (1 to 9 atoms): 65 to 1,198 s each on 32 vCPUs (Intel Xeon).", "a perfect crystal, relaxed in RPBE in VASP, 2 runs (1 to 9 atoms): 53 to 1,016 s each on 32 vCPUs (AMD EPYC, Intel Xeon).", "a perfect crystal, relaxed in r²SCAN+rVV10 in VASP, 2 runs (1 to 9 atoms): 73 to 1,318 s each on 32 vCPUs (AMD EPYC).", "a reference gas, relaxed in r²SCAN in VASP, with its vibrations, 4 runs (2 atoms): 171 to 351 s each on 16 vCPUs (AMD EPYC).", "a reference gas, relaxed in PBEsol in VASP, with its vibrations, 4 runs (2 atoms): 78 to 195 s each on 16 vCPUs (AMD EPYC).", "a reference gas, relaxed in RPBE in VASP, with its vibrations, 4 runs (2 atoms): 80 to 185 s each on 16 vCPUs (AMD EPYC).", "a reference gas, relaxed in r²SCAN+rVV10 in VASP, with its vibrations, 4 runs (2 atoms): 389 to 1,448 s each on 16 vCPUs (AMD EPYC).", "single points in r²SCAN and r²SCAN+rVV10 in VASP, with Bader charges by critic2, and r²SCAN's levels on the fine mesh, 11 runs (107 to 109 atoms): 2,813 to 8,524 s each on 32 vCPUs (AMD EPYC, Intel Xeon).", "a PBEsol single point in VASP, on the coarse mesh, 11 runs (107 to 109 atoms): 512 to 1,016 s each on 16 vCPUs (AMD EPYC, Intel Xeon).", "a RPBE single point in VASP, on the coarse mesh, 11 runs (107 to 109 atoms): 734 to 1,140 s each on 16 vCPUs (AMD EPYC, Intel Xeon).", "a search for forms and paths with the learned potential PET-OMat-S 1.0, which only proposes structures (109 atoms): 1,224 s on 8 vCPUs (Intel Xeon).", "a search for forms and paths with the learned potential PET-MAD-S 1.6, which only proposes structures (109 atoms): 1,490 s on 8 vCPUs (Intel Xeon).", "the choice of the next runs, with any further paths from the learned potential PET-OMat-S 1.0, 8 runs: 3 to 264 s each on 4 vCPUs (AMD EPYC, Intel Xeon).", "a r²SCAN single point in VASP, to screen a proposed structure, 92 runs (107 to 109 atoms): 401 to 2,014 s each on 16 vCPUs (AMD EPYC, Intel Xeon).", "a r²SCAN relaxation in VASP, with the guest's force constants, 9 runs (108 to 109 atoms): 1,377 to 9,571 s each on 32 vCPUs (AMD EPYC, Intel Xeon).", "a r²SCAN search for a saddle in VASP, with the guest's force constants and a descent to its ends, 7 runs (109 atoms): 2,742 to 11,228 s each on 32 vCPUs (AMD EPYC, Intel Xeon).", "a r²SCAN search for a saddle in VASP, from an elastic band, with the guest's force constants and a descent to its ends, 2 runs (109 atoms): 3,612 to 13,104 s each on 32 vCPUs (AMD EPYC, Intel Xeon).", "PBEsol single points in VASP, with and without spin, 4 runs (108 to 109 atoms): 1,497 to 2,452 s each on 16 vCPUs (AMD EPYC, Intel Xeon).", "a search for single sites' forms with the learned potential PET-MAD-S 1.6, which only proposes structures, 2 runs (107 atoms): 471 to 826 s each on 4 vCPUs (AMD EPYC).", "a search for single sites' forms with the learned potential PET-OMat-S 1.0, which only proposes structures, 2 runs (107 atoms): 535 to 599 s each on 4 vCPUs (AMD EPYC).", "a r²SCAN relaxation in VASP, 3 runs (107 atoms): 911 to 1,041 s each on 32 vCPUs (AMD EPYC).", "a search for the guest's forms at a vacancy with the learned potential PET-OMat-S 1.0, which only proposes structures, 4 runs (108 atoms): 192 to 288 s each on 8 vCPUs (AMD EPYC, Intel Xeon).", "a search for the guest's forms at a vacancy with the learned potential PET-MAD-S 1.6, which only proposes structures, 2 runs (108 atoms): 271 to 333 s each on 8 vCPUs (AMD EPYC, Intel Xeon)."]}